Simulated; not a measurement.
{"subject": "a clean grain boundary", "material": "Si (diamond)", "boundary": "Σ39 (752)[-111] symmetric tilt boundary", "method": "Plane-wave PAW DFT in our DFT code, at 0 K, without vibrations or spin–orbit coupling. The cell is a periodic bicrystal of 196 atoms, with two equivalent boundaries about 15 Å apart. r²SCAN relaxed its atoms (to 0.01 eV/Å, from a shaken start in place of the program's test for saddles) and its third vector, with the other two held at r²SCAN's bulk lattice. The boundary's energy is the bicrystal's excess over the perfect crystal, on the same k-points in the plane. The work of separation is the energy to part one boundary into two faces in the same repeat, so it has no plastic work and no larger reconstruction. The faces are as the cut leaves them, and may keep part of the boundary. They may also be rough, or rebuild within that repeat as they relax. r²SCAN relaxed the faces on a coarser mesh, and their energy is on the bicrystal's. The values in HSE06 and PBEsol are single points on r²SCAN's structures, scaled evenly to each method's own bulk volume. The bicrystal's mesh has 4 k-points (2 in HSE06), a Gaussian smearing of 0.01 eV is extrapolated to none, and the smooth cutoff's middle is 450 eV in r²SCAN, 300 eV in HSE06 and 450 eV in PBEsol. The search for lower electronic states was on for these energies.", "search": "Potentials only proposed the structures. 1,317 trials, many with annealing, varied the grains' slide and the boundary's number of atoms, in one coincidence cell alone. Most ran on Tersoff's and Kumagai's potentials for silicon, scaled to this lattice, and the learned potential PET-MAD ranked the best. The first two searches, which were independent, ended on the same energy. r²SCAN relaxed 3 candidates, and this is the lowest that ended soundly, or the simplest within 0.003 J/m² plus 0.7% of it. The cut is the weakest that the potential found in 438 trials. It tried flat and wavy cuts, and others from annealing which side each atom goes to, on a fitted count of broken bonds.", "lab_check": "Our energies of semiconductors' boundaries have no lab check, as we found no usable measurement in Si or Ge.", "our_tests": "These are of samples from all our crystals. Of 62 boundaries searched again, about three times as long and from other seeds, 4 fell by 3 to 5% in energy and no other by over 1%. In 30, grains 1.7 times as thick changed the energy by 1.3% on average (at most 6.5%), and the excess volume by 0.03 Å (10% of its mean). Relaxing 13 again, with no symmetry and the program's own tolerances and test for saddles, left 12 within 0.5%, while one grain of the other transformed. On six, VASP's r²SCAN was within 3% of our DFT code's in the work of separation, and in the energy within 4%, or 0.003 J/m² for a twin of 0.02.", "doubts": ["Its work of separation is an upper bound, as a larger repeat or a further search may find a weaker cut."], "geometry": {"relation": "The upper grain is the lower one turned by 180° about the boundary's normal.", "disorientation_deg": 32.2, "lower_grain's_directions": {"x": "[-111]", "y": "[1-34]"}, "r²SCAN_lattice_constants_A": [5.444, 5.444, 5.444], "in_series": ["symmetric tilt about [-111], at 32.2° (the tilt angle, which is 0° on (110))"]}, "boundary_energy_J_m2": {"r²SCAN": 0.628, "HSE06": 0.615, "PBEsol": 0.536}, "work_of_separation_J_m2": {"r²SCAN": 2.63, "HSE06": 2.64, "PBEsol": 2.45}, "agreement": "The methods agree on the sign of the boundary's energy, and span 15% of r²SCAN's value. The methods agree on the sign of the work of separation, and span 7% of r²SCAN's value.", "r²SCAN_plain_faces": {"about": "r²SCAN relaxed the perfect crystal's slab, 14 Å thick or more and in its smallest repeat, at the flat cut on this plane that the potential found weakest. Where the grains' planes differ, it's the mean of their two slabs. The work to those faces is the work of that cleaving less the boundary's energy.", "work_of_cleaving_the_perfect_crystal_J_m2": 3.48, "work_of_separation_to_those_faces_J_m2": 2.85}, "r²SCAN_form": {"about": "A bond joins atoms within 2.95 Å. An atom is disturbed if its nearest shells, of twelve or more atoms, lie, as a root mean square, over a tenth of the shortest bond from their places in either grain. A hole's radius is the distance from its middle to the nearest nucleus. Counts are for one boundary.", "excess_volume_A3_per_A2": 0.06, "repeat_in_coincidence_cells": 1, "repeat's_area_A2": 130.9, "the_boundary's_plane_is": "a glide plane", "disturbed_atoms_per_nm2": 36.7, "net_bonds_missing_per_nm2": 0.0, "bonds_cut_in_separation_per_nm2": 12.2, "shortest_distances_A": {"bicrystal": {"Si–Si": 2.29}, "bulk": {"Si–Si": 2.36}}, "roomiest_hole's_radius_A": {"bicrystal": 2.73, "bulk": 2.36}}, "r²SCAN_sites": {"about": "The 12 most disturbed of the boundary's unlike sites, and then the bulk's.", "columns": ["element", "height_over_the_boundary_A", "in_each_repeat", "bonds", "shortest_bond_A", "mean_bond_A", "voronoi_volume_A3"], "rows": [["Si", 0.05, 2, 4, 2.32, 2.36, 20.8], ["Si", 0.25, 2, 4, 2.3, 2.33, 19.7], ["Si", 0.72, 2, 4, 2.3, 2.32, 18.9], ["Si", 0.29, 2, 4, 2.32, 2.38, 21.1], ["Si", 0.78, 2, 4, 2.31, 2.37, 20.9], ["Si", 2.0, 2, 4, 2.31, 2.32, 20.5], ["Si", 0.83, 2, 4, 2.37, 2.41, 22.3], ["Si", 1.04, 2, 4, 2.3, 2.31, 19.4], ["Si", 1.11, 2, 4, 2.35, 2.36, 20.8], ["Si", 1.87, 2, 4, 2.32, 2.33, 20.4], ["Si", 2.16, 2, 4, 2.35, 2.4, 22.4], ["Si", 1.25, 2, 4, 2.35, 2.39, 21.4], ["Si", "bulk", null, 4, 2.36, 2.36, 20.2]]}, "band_edges_eV": {"about": "The bicrystal's levels are of its sampled k-points alone, which can miss their extremes by tenths of an eV, and a level within about 0.05 eV of an edge can't be told from it. The grains' edges are the perfect crystal's, aligned by the potentials at the atoms in their middles, and where the grains differ, the edge nearer to midgap is taken, and their offset alone narrows the cell's gap. A level beyond its edge, or a gap wider than the crystal's, comes from that sampling or the thin grains, and means only that no level was found in the gap there.", "r²SCAN": {"gap": 1.05, "the_perfect_crystal's_gap": 0.8, "highest_filled_level_over_the_valence_edge": -0.05, "lowest_empty_level_over_the_conduction_edge": 0.2}, "HSE06": {"gap": 1.42, "the_perfect_crystal's_gap": 1.14, "highest_filled_level_over_the_valence_edge": -0.05, "lowest_empty_level_over_the_conduction_edge": 0.23}, "PBEsol": {"gap": 0.75, "the_perfect_crystal's_gap": 0.5, "highest_filled_level_over_the_valence_edge": -0.06, "lowest_empty_level_over_the_conduction_edge": 0.2}}, "r²SCAN_other_forms": [{"repeat_in_coincidence_cells": 1, "boundary_energy_J_m2": 0.693, "excess_volume_A3_per_A2": 0.04}, {"repeat_in_coincidence_cells": 1, "boundary_energy_J_m2": 0.719, "excess_volume_A3_per_A2": 0.07}], "r²SCAN_structure": {"about": "The relaxed bicrystal, in Cartesian Å. One boundary lies at z = 15.16, and the other at about 0.", "cell": [[9.43, 0.0, 0.0], [0.0, 13.88, 0.0], [0.0, 0.0, 30.328]], "atoms": ["Si 2.66 5.29 0.05", "Si 0.39 11.53 0.25", "Si 6.57 13.51 0.29", "Si 8.86 13.59 0.72", "Si 2.68 7.59 0.78", "Si 5.87 1.83 0.83", "Si 0.39 7.78 1.04", "Si 3.52 1.78 1.11", "Si 6.60 9.83 1.25", "Si 8.96 9.86 1.56", "Si 2.75 3.86 1.87", "Si 5.87 11.96 1.92", "Si 0.42 4.06 2.00", "Si 3.55 12.02 2.08", "Si 6.73 6.20 2.16", "Si 9.06 6.19 2.57", "Si 2.77 0.26 2.74", "Si 0.39 0.28 2.75", "Si 5.90 8.28 2.90", "Si 3.54 8.19 2.92", "Si 6.62 2.38 3.08", "Si 8.95 2.38 3.30", "Si 2.72 10.34 3.53", "Si 0.36 10.40 3.67", "Si 5.93 4.56 3.72", "Si 3.61 4.52 3.94", "Si 6.68 12.53 4.10", "Si 9.03 12.55 4.24", "Si 2.77 6.65 4.53", "Si 0.41 6.71 4.67", "Si 5.87 0.80 4.70", "Si 3.53 0.80 4.88", "Si 6.67 8.82 5.08", "Si 9.03 8.82 5.20", "Si 0.39 2.95 5.42", "Si 2.76 2.94 5.48", "Si 5.88 10.95 5.69", "Si 3.52 10.92 5.70", "Si 6.69 5.08 5.94", "Si 9.04 5.06 6.10", "Si 0.39 13.09 6.37", "Si 2.74 13.05 6.38", "Si 5.90 7.21 6.62", "Si 3.55 7.19 6.70", "Si 6.68 1.34 6.88", "Si 9.03 1.35 6.93", "Si 2.77 9.34 7.30", "Si 0.41 9.35 7.31", "Si 5.89 3.48 7.50", "Si 3.54 3.46 7.66", "Si 9.02 11.47 7.86", "Si 6.66 11.49 7.87", "Si 0.40 5.59 8.23", "Si 2.75 5.60 8.28", "Si 5.88 13.63 8.47", "Si 3.53 13.61 8.54", "Si 6.69 7.77 8.78", "Si 9.04 7.73 8.80", "Si 0.39 1.88 9.06", "Si 2.73 1.86 9.22", "Si 5.91 9.90 9.46", "Si 3.55 9.87 9.48", "Si 6.67 4.00 9.68", "Si 9.04 3.99 9.75", "Si 0.40 12.00 9.96", "Si 2.76 12.00 10.08", "Si 5.90 6.14 10.29", "Si 3.56 6.14 10.46", "Si 9.02 0.23 10.50", "Si 6.66 0.29 10.63", "Si 0.40 8.27 10.92", "Si 2.75 8.29 11.06", "Si 5.82 2.42 11.23", "Si 3.50 2.39 11.44", "Si 9.07 10.42 11.50", "Si 6.71 10.48 11.64", "Si 0.48 4.56 11.86", "Si 2.81 4.56 12.09", "Si 5.89 12.63 12.25", "Si 3.53 12.54 12.26", "Si 9.04 6.66 12.42", "Si 6.66 6.68 12.43", "Si 0.37 0.75 12.59", "Si 2.70 0.74 13.00", "Si 5.88 8.80 13.08", "Si 9.01 2.88 13.17", "Si 3.56 8.86 13.24", "Si 6.68 3.08 13.29", "Si 0.47 10.96 13.60", "Si 2.82 10.99 13.92", "Si 5.91 5.16 14.06", "Si 9.04 13.04 14.12", "Si 3.56 5.11 14.33", "Si 6.75 13.23 14.38", "Si 0.57 7.23 14.45", "Si 2.86 7.31 14.88", "Si 9.04 9.29 14.92", "Si 6.77 1.65 15.11", "Si 6.77 8.59 15.22", "Si 9.04 2.35 15.41", "Si 2.86 0.37 15.45", "Si 0.57 0.29 15.88", "Si 6.75 6.29 15.95", "Si 3.56 12.05 15.99", "Si 9.04 6.10 16.21", "Si 5.91 12.10 16.27", "Si 2.82 4.05 16.41", "Si 0.47 4.02 16.73", "Si 6.68 10.02 17.04", "Si 3.56 1.92 17.09", "Si 9.01 9.82 17.16", "Si 5.88 1.86 17.25", "Si 2.70 7.68 17.33", "Si 0.37 7.69 17.74", "Si 6.66 13.63 17.90", "Si 9.04 13.60 17.91", "Si 3.53 5.60 18.07", "Si 5.89 5.69 18.08", "Si 2.81 11.50 18.24", "Si 0.48 11.50 18.47", "Si 6.71 3.54 18.69", "Si 9.07 3.48 18.83", "Si 3.50 9.33 18.89", "Si 5.82 9.36 19.10", "Si 2.75 1.35 19.27", "Si 0.40 1.33 19.40", "Si 6.66 7.23 19.70", "Si 9.02 7.17 19.83", "Si 3.56 13.08 19.87", "Si 5.90 13.08 20.04", "Si 2.76 5.06 20.24", "Si 0.40 5.06 20.36", "Si 9.04 10.93 20.58", "Si 6.67 10.94 20.65", "Si 3.55 2.93 20.85", "Si 5.91 2.96 20.87", "Si 2.73 8.80 21.11", "Si 0.39 8.82 21.26", "Si 9.04 0.79 21.53", "Si 6.69 0.83 21.54", "Si 3.53 6.67 21.79", "Si 5.88 6.69 21.86", "Si 2.75 12.54 22.05", "Si 0.40 12.53 22.09", "Si 6.66 4.55 22.46", "Si 9.02 4.53 22.47", "Si 3.54 10.40 22.67", "Si 5.89 10.42 22.82", "Si 0.41 2.41 23.02", "Si 2.77 2.40 23.03", "Si 9.03 8.29 23.40", "Si 6.68 8.28 23.45", "Si 3.55 0.25 23.63", "Si 5.90 0.27 23.71", "Si 2.74 6.11 23.95", "Si 0.39 6.15 23.96", "Si 9.04 12.00 24.23", "Si 6.69 12.02 24.38", "Si 3.52 3.98 24.62", "Si 5.88 4.01 24.64", "Si 2.76 9.88 24.85", "Si 0.39 9.89 24.91", "Si 9.03 1.88 25.13", "Si 6.67 1.88 25.25", "Si 3.53 7.74 25.45", "Si 5.87 7.74 25.63", "Si 0.41 13.65 25.66", "Si 2.77 13.59 25.80", "Si 9.03 5.61 26.09", "Si 6.68 5.59 26.23", "Si 3.61 11.46 26.39", "Si 5.93 11.50 26.60", "Si 0.36 3.46 26.66", "Si 2.72 3.40 26.80", "Si 8.95 9.32 27.03", "Si 6.62 9.32 27.25", "Si 3.54 1.25 27.41", "Si 5.90 1.34 27.43", "Si 0.39 7.22 27.58", "Si 2.77 7.20 27.59", "Si 9.06 13.13 27.75", "Si 6.73 13.14 28.17", "Si 3.55 5.08 28.25", "Si 0.42 11.00 28.33", "Si 5.87 5.02 28.41", "Si 2.75 10.80 28.45", "Si 8.96 2.92 28.76", "Si 6.60 2.89 29.08", "Si 3.52 8.72 29.22", "Si 0.39 0.84 29.29", "Si 5.87 8.77 29.50", "Si 2.68 0.65 29.55", "Si 8.86 6.65 29.61", "Si 6.57 6.57 30.04", "Si 0.39 4.59 30.08", "Si 2.66 12.23 30.28"]}, "run_times": ["search for the boundary's low forms, on Tersoff's potential for silicon (in LAMMPS) and the learned potential PET-MAD: 695 s on 16 vCPUs (AMD EPYC).", "search for the boundary's low forms, on Kumagai's potential for silicon (in LAMMPS) and the learned potential PET-MAD: 925 s on 16 vCPUs (AMD EPYC).", "r²SCAN relaxation of the bulk, in our DFT code (2 atoms): 4 s on 16 vCPUs (AMD EPYC).", "r²SCAN relaxation of one form of the boundary, with single points of it and of the perfect crystal, in our DFT code, 3 runs (192 to 196 atoms): 158 to 269 s each on 16 vCPUs (Intel Xeon).", "r²SCAN single points of the bicrystal and the perfect crystal, in our DFT code (196 atoms): 221 s on 32 vCPUs (Intel Xeon).", "search for the weakest cut, on the learned potential PET-MAD (196 atoms): 326 s on 16 vCPUs (AMD EPYC).", "r²SCAN relaxation and single point of the cleaved cell, in our DFT code, 2 runs (196 atoms): 827 to 6,439 s each on 32 vCPUs (AMD EPYC 9755, Intel Xeon).", "search for the weakest cut, by annealing on broken bonds and then on the learned potential PET-MAD (196 atoms): 551 s on 16 vCPUs (Intel Xeon).", "r²SCAN relaxation and single point of the cleaved cell, in our DFT code (196 atoms): 26 s on one H100.", "HSE06 relaxation of the bulk, in our DFT code (2 atoms): 17 s on 16 vCPUs (AMD EPYC).", "HSE06 single points of the bicrystal and the perfect crystal, in our DFT code (196 atoms): 34 s on one H100.", "HSE06 single point of the cleaved cell, in our DFT code (196 atoms): 28 s on one H100.", "PBEsol relaxation of the bulk, in our DFT code (2 atoms): 4 s on 16 vCPUs (AMD EPYC).", "PBEsol single points of the bicrystal and the perfect crystal, in our DFT code (196 atoms): 160 s on 16 vCPUs (Intel Xeon 6975P-C).", "PBEsol single point of the cleaved cell, in our DFT code (196 atoms): 17 s on one H100.", "r²SCAN single points of the bicrystal and the perfect crystal, in our DFT code, 2 runs (192 to 196 atoms): 15 to 16 s each on one H100.", "search for the perfect crystal's weakest flat cut, on the learned potential PET-MAD (92 atoms): 55 s on 8 vCPUs (AMD EPYC).", "r²SCAN relaxation and single point of the cleaved cell, in our DFT code (92 atoms): 165 s on 16 vCPUs (Intel Xeon 6975P-C)."]}